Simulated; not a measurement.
{"material": "amorphous Si₆₁Y₂₄Ta₈Ti₇ oxide", "family": "silicate, aluminate and oxynitride glasses", "design": {"Al": 0, "Mg": 0, "Sr": 0, "La": 0, "Y": 24, "Sc": 0, "Ta": 8, "Ti": 7, "nitrogen": 0}, "nominal_atomic_percent": {"Si": 20.89, "Y": 8.22, "Ta": 2.74, "Ti": 2.4, "O": 65.75}, "method": "One small cell of this glass, which a learned potential quenched from the melt. r²SCAN in the DFT code relaxed the atoms without spin, in a cell whose volume the potential had set, and HSE06 was run on the result. A gap lies between a cell's highest filled and lowest empty levels at Γ, so tail and defect states count. The formation energy is from the elements' crystals and O₂ and N₂ molecules, with no correction. The quench is many orders of magnitude faster than any real melt's, and the glass has no hydrogen or pores, so a deposited film may be denser or lighter. This composition may crystallise or unmix when it is really melted.", "check_against_measurements": "None of these values has been checked against measurements.", "atoms_in_the_cell": {"O": 52, "Si": 17, "Ta": 2, "Ti": 2, "Y": 6}, "shows_crystalline_order": false, "formation_energy_ev_per_atom": -3.115, "r2scan_gap_ev": 3.587, "hse06_gap_ev": 4.943, "relaxation": {"converged": true, "steps": 17, "energy_change_ev": -0.294, "largest_force_left_ev_per_angstrom": 0.042}, "structure_from_the_learned_potential": {"cubic_cell_side_angstrom": 10.447, "positions_angstrom": {"O": [[6.014, 5.643, 9.357], [0.712, 3.034, 3.539], [4.342, 1.323, 0.297], [7.009, 9.18, 9.022], [0.748, 1.961, 6.056], [9.347, 7.693, 4.902], [1.092, 10.288, 9.718], [3.935, 3.927, 8.655], [0.543, 4.721, 1.394], [9.161, 1.58, 4.389], [8.571, 1.194, 1.786], [3.534, 6.115, 9.525], [6.771, 7.899, 4.989], [7.921, 9.815, 3.823], [5.136, 4.075, 3.946], [5.801, 1.605, 8.423], [3.998, 7.026, 1.535], [2.461, 4.995, 3.128], [2.009, 8.376, 3.214], [8.413, 9.556, 6.551], [1.614, 4.198, 7.184], [2.957, 1.813, 7.528], [4.059, 1.95, 2.949], [4.453, 9.251, 3.748], [6.865, 3.481, 0.597], [6.344, 9.837, 1.111], [2.259, 8.315, 10.303], [9.815, 8.677, 9.292], [2.774, 7.89, 5.536], [0.344, 9.628, 1.485], [6.912, 7.456, 0.689], [4.713, 8.519, 9.974], [4.182, 4.348, 1.064], [0.998, 0.418, 3.797], [2.02, 2.291, 1.082], [4.385, 6.753, 3.983], [8.672, 0.873, 9.342], [10.049, 5.793, 6.66], [10.441, 5.524, 3.96], [2.753, 10.417, 1.823], [4.391, 6.528, 7.184], [0.477, 5.327, 9.292], [1.79, 6.831, 7.624], [8.693, 5.453, 0.337], [5.578, 4.416, 7.092], [8.026, 5.344, 5.091], [6.251, 5.78, 2.399], [0.201, 7.269, 0.676], [3.384, 9.009, 7.75], [6.634, 1.739, 3.497], [0.875, 2.482, 8.92], [4.967, 2.068, 5.529]], "Si": [[9.445, 6.06, 5.143], [0.923, 4.576, 3.049], [10.251, 5.785, 0.319], [1.497, 9.801, 2.654], [3.393, 8.106, 4.083], [3.349, 1.463, 1.581], [0.325, 1.758, 4.478], [3.102, 7.615, 7.067], [8.081, 0.976, 3.318], [6.299, 8.716, 10.378], [4.719, 5.391, 8.393], [3.59, 7.42, 0.046], [0.829, 5.56, 7.657], [8.138, 8.771, 5.146], [1.463, 2.564, 7.415], [0.623, 8.762, 10.436], [5.232, 2.444, 3.955]], "Ta": [[4.782, 2.624, 7.352], [6.822, 5.32, 0.622]], "Ti": [[4.227, 5.276, 2.555], [8.644, 9.755, 8.417]], "Y": [[2.419, 4.03, 10.25], [10.4, 1.336, 0.292], [3.191, 10.37, 9.273], [6.074, 8.238, 2.834], [6.705, 1.395, 0.128], [5.98, 5.763, 5.298]]}}, "structure_relaxed_by_dft": {"cubic_cell_side_angstrom": 10.447, "positions_angstrom": {"O": [[6.053, 5.519, 9.291], [0.727, 3.034, 3.498], [4.445, 1.239, 0.382], [6.957, 9.109, 8.973], [0.751, 1.962, 5.999], [9.407, 7.717, 4.812], [1.036, 10.287, 9.762], [3.83, 3.987, 8.703], [0.387, 4.647, 1.323], [9.146, 1.617, 4.381], [8.556, 1.2, 1.794], [3.606, 6.212, 9.597], [6.826, 7.857, 4.978], [7.931, 9.823, 3.832], [5.153, 4.056, 3.973], [5.648, 1.62, 8.431], [3.991, 7.074, 1.613], [2.498, 4.825, 2.623], [2.005, 8.381, 3.261], [8.464, 9.497, 6.548], [1.552, 4.184, 7.145], [2.846, 1.842, 7.602], [4.034, 1.971, 2.968], [4.478, 9.218, 3.719], [7.014, 3.426, 0.685], [6.491, 9.816, 1.104], [2.232, 8.335, 10.362], [9.785, 8.634, 9.328], [2.799, 7.973, 5.582], [0.303, 9.567, 1.529], [6.727, 7.365, 0.651], [4.669, 8.671, 10.09], [4.628, 4.548, 1.014], [0.967, 0.42, 3.776], [2.156, 2.318, 0.954], [4.299, 6.684, 4.056], [8.616, 0.778, 9.346], [10.094, 5.885, 6.618], [0.19, 5.558, 3.95], [2.713, 10.425, 1.829], [4.425, 6.571, 7.219], [0.451, 5.326, 9.264], [1.847, 6.799, 7.655], [8.585, 5.508, 0.264], [5.479, 4.382, 7.067], [8.149, 5.339, 5.004], [6.291, 5.824, 2.498], [0.203, 7.203, 0.683], [3.372, 9.018, 7.815], [6.612, 1.714, 3.535], [0.594, 2.422, 8.806], [4.905, 2.05, 5.555]], "Si": [[9.546, 6.098, 5.077], [0.925, 4.547, 2.935], [10.148, 5.762, 0.248], [1.472, 9.779, 2.664], [3.401, 8.112, 4.107], [3.389, 1.429, 1.591], [0.308, 1.764, 4.442], [3.129, 7.635, 7.104], [8.079, 0.985, 3.323], [6.296, 8.71, 10.382], [4.7, 5.395, 8.393], [3.607, 7.513, 0.125], [0.835, 5.564, 7.647], [8.178, 8.755, 5.131], [1.341, 2.573, 7.406], [0.586, 8.746, 0.041], [5.212, 2.421, 3.99]], "Ta": [[4.641, 2.636, 7.359], [6.696, 5.236, 0.633]], "Ti": [[4.375, 5.35, 2.625], [8.604, 9.662, 8.429]], "Y": [[2.595, 4.286, 0.133], [10.36, 1.411, 0.197], [3.149, 10.396, 9.316], [6.129, 8.254, 2.824], [6.729, 1.383, 0.131], [6.098, 5.72, 5.297]]}}, "run_times": ["a learned potential's quench at 7 K/ps in LAMMPS, 4 melts to a run, 4 runs (400 atoms): 4,087 to 4,339 s each on 4 vCPUs (AMD EPYC).", "a learned potential's quench of 6 small cells in LAMMPS (79 atoms): 238 s on 4 vCPUs (AMD EPYC).", "r²SCAN relaxation, 6 runs (79 to 82 atoms): 67 to 115 s each on 16 vCPUs (AMD EPYC).", "r²SCAN single point, 6 runs (79 to 82 atoms): 7 to 21 s each on 16 vCPUs (AMD EPYC, Intel Xeon).", "HSE06 single point, 6 runs (79 to 82 atoms): 16 to 23 s each on 16 vCPUs (AMD EPYC, Intel Xeon)."]}